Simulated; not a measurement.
{"material": "Cmcm ScGe₂(010) on P-1 CaGe₂O₅(010)", "family": "metals on semiconductors and insulators", "design": {"substrate": "CaGe2O5", "film": "ScGe2", "fit": 1}, "method": "One abrupt interface between two stoichiometric slabs in vacuum, at 0 K, with the film strained to the substrate. Indices are on the axes of each space group's standard setting. Each crystal was relaxed beforehand in r²SCAN+rVV10 in VASP. The learned potential PET-MAD ranked its faces and endings, and with D3 chose the arrangement, and but for magnetic metals and some other magnets set the film's thinning and inner displacements and each slab's far face, which DFT holds as they are. r²SCAN+rVV10 in our DFT code (PAW, 480 eV, dipole correction) relaxed up to 6 Å on each side of the interface, and the same atoms of each slab alone, for up to three pairs of endings. The values are those of the pair with the highest work of separation less the cost of its two cuts, which is the potential's less what the bare slabs gain in DFT. Band edges are those of the unstrained bulk crystals in HSE06, plus any spin–orbit shift from r²SCAN in VASP, lined up by the atoms' potentials in each slab's middle, and followed to the interface along any field there.", "check_against_measurements": {"summary": "The barriers were compared with published measurements on 249 pairs, whatever face was measured and with a pair's two barriers related by its measured gap, and were 0.45 eV off for electrons and 0.53 for holes (root mean square), with the largest misses on wide gaps. Their differences between two substrates under one metal beat predicting none, though for electrons only narrowly without the gaps of over 5 eV, but those between two metals on one substrate didn't: they were 0.44 eV off against 0.38, though 70% of those measured at 0.2 eV or more had the right sign. The works were compared with those of 62 pairs, mostly from liquid drops on ceramics or glass and then raised by 28% (the median by which the solid metals' calculated surface energies exceed their liquids' measured surface tensions), and were 0.76 J/m² too high on average, most of all on nitrides, SiC and diamond, and their differences were worse than predicting none (1.04 against 0.54 J/m²). The dipole is unchecked. Where two metals' barriers were calculated to differ by 0.65 eV or more, the measured difference was typically a third of that, so a ranking of metals is the calculation's, and may not hold in real contacts. The 25 electron barriers that were calculated at 0.6 eV or less, with 1.5 eV or more for holes, were 0.5 eV too low on average. About a fifth of the library was added after this comparison: most of its magnets, ordered alloys and semimetals, every crystal of over 24 atoms, and those with Pr, Nd or a noble gas. Eleven electron barriers with those metals, seven of them Cr's, were then 0.77 eV off, or 0.43 without Cr on BN, which was 2.2 eV too low. Three more were stopped unfinished.", "properties": {"electron barrier": {"bar": "missed, with an error in a change of substrate of 0.63 eV, against a bar of 0.40 and 1.31 for predicting no change", "least_change_taken_as_resolved": "0.65 eV"}, "hole barrier": {"bar": "missed, with an error in a change of substrate of 0.80 eV, against a bar of 0.40 and 1.71 for predicting no change", "least_change_taken_as_resolved": "0.8 eV"}}, "failed": {"a barrier's change between two metals on one substrate": "an error of 0.44 eV, against a bar of 0.40 and 0.38 for predicting no change", "work of separation": "an error in a change of 1.04 J/m², against a bar of 0.45 and 0.54 for predicting no change"}}, "known_limit": "Against measurements of liquid metals on crystals with a gap, this method's works of separation did worse than predicting no change. They are those of ideal, clean faces, and can be many times the measured ones, above all on diamond, SiC and nitrides.", "warnings": ["Nothing tests how far the two crystals would react in time, or whether this interface could be grown. Other faces, endings or oxygen contents can give very different values."], "caution": "Some of these results are doubtful; see the notes after them.", "substrate": {"formula": "CaGe2O5", "space_group": "P-1", "lattice_lengths_A": [5.413, 5.526, 6.858], "face": "(010)", "cells_in_the_ending": 1, "outer_planes_before_relaxing": "O, CaGeO at 1.6 Å, O at 2.0 Å, O₂ at 2.7 Å (the cut goes through a plane of CaGeO₂, and leaves it partly filled, with O)", "on_the_relaxed_bare_face": "each element's outermost atom lies at a depth of 0.0 Å for O, 1.1 Å for Ca and 1.2 Å for Ge", "hse06_gap_eV": 4.67, "r2scan_rvv10_gap_without_spin_orbit_coupling_eV": 3.48, "spin_orbit_coupling_included": true, "bare_ionisation_energy_eV": 8.84, "bare_electron_affinity_eV": 4.17}, "film": {"formula": "ScGe2", "space_group": "Cmcm", "lattice_lengths_A": [3.868, 14.955, 3.777], "face": "(010)", "cells_in_the_ending": 1, "outer_planes_before_relaxing": "Sc, Ge at 0.7 Å, Ge at 2.4 Å", "on_the_relaxed_bare_face": "each element's outermost atom lies at a depth of 0.0 Å for Sc and 0.3 Å for Ge", "note": "The lattice lengths are the unstrained crystal's, and the bare levels the strained film's.", "bare_work_function_eV": 2.83}, "fit": "5 cells of ScGe₂(010) on 2 of CaGe₂O₅(010), with [10-1] along [100], in 72.7 Å² and 188 atoms; the film is strained by +0.7% and −1.2% in the plane and +0.4% along its normal", "values": {"electron_barrier_eV": 0.29, "hole_barrier_eV": 4.38, "work_of_separation_J_per_m2": 1.74, "shortest_distance_across_A": 1.95, "interface_dipole_eV": -1.62}, "standard_errors": {"electron_barrier_eV": 0.2, "hole_barrier_eV": 0.2, "interface_dipole_eV": 0.2}, "definitions": {"electron_barrier_eV": "The substrate's conduction edge less the Fermi level.", "hole_barrier_eV": "The Fermi level less the substrate's valence edge.", "work_of_separation_J_per_m2": "The energy to part the interface into two relaxed slabs, with the film still strained.", "shortest_distance_across_A": "The shortest distance between an atom of the substrate and one of the film.", "interface_dipole_eV": "How far joining raises the film's levels against the substrate's, from where a common vacuum level puts them.", "standard_errors": "Rough allowances for tied endings, a field in a slab, charge in r²SCAN's bands or a semimetal's gap on the k-mesh. They aren't statistical, and leave out the method's own error."}, "search": ["the learned potential PET-MAD, with D3's dispersion, relaxed 32 placings of 2 pairs of endings, and has a work of separation of 1.46 J/m² for this one", "CaGe₂O₅ ends, before relaxing and in one cell of its face, in O, CaGeO at 1.6 Å, O at 2.0 Å, O₂ at 2.7 Å (the cut goes through a plane of CaGeO₂, and leaves it partly filled, with O)", "ScGe₂ ends, before relaxing and in one cell of its face, in Sc, Ge at 0.7 Å, Ge at 2.4 Å"], "other_endings": ["in the same DFT with ScGe₂ ending in Ge₂, Sc at 2.2 Å, Ge at 2.9 Å, which ranks 0.87 J/m² behind: electron barrier 0.23 eV, hole barrier 4.44 eV, dipole +0.74 eV and work of separation 0.88 J/m², with a bare work function of 5.13 eV for ScGe₂ and Ge–O nearest across (its joined cell's furthest atom, of O, moved 0.90 Å; less sure, for charge in r²SCAN's own bands)"], "bonding": "shortest distance across 1.95 Å (Sc–O, the film's atom first); contacts within 1.17 times their covalent radii and 0.7 Å of both atoms' shortest: Sc–O 6.9 per nm² at 1.95–2.65 Å, Ge–Ca 1.4 per nm² at 3.22 Å", "structure": {"cell_A": [[5.413, 0.0, 0.0], [-2.615, 13.427, 0.0], [0.0, 0.0, 48.0]], "symbols": "O Ca Ge O O O O Ge Ge O O O O Ge Ca O O Ca Ge O O O O Ge Ge O O O O Ge Ca O O Ca Ge O O O O Ge Ge O O O O Ge Ca O O Ca Ge O O O O Ge Ge O O O O Ge Ca O O Ca Ge O O O O Ge Ge O O O O Ge Ca O O Ca Ge O O O O Ge Ge O O O O Ge Ca O O Ca Ge O O O O Ge Ge O O O O Ge Ca O O Ca Ge O O O O Ge Ge O O O O Ge Ca O Ge Ge Sc Ge Ge Sc Ge Ge Sc Ge Ge Sc Ge Ge Sc Ge Ge Sc Ge Ge Sc Ge Ge Sc Ge Ge Sc Ge Ge Sc Ge Ge Sc Ge Ge Sc Ge Ge Sc Ge Ge Sc Ge Ge Sc Ge Ge Sc Ge Ge Sc Ge Ge Sc Ge Ge Sc Ge Ge Sc", "substrate_atoms": 128, "positions_from_the_learned_potential_A": [[2.94, 3.0, 6.54], [2.66, 1.07, 7.68], [3.4, 4.18, 7.68], [-0.59, 5.29, 7.67], [2.25, 5.44, 8.17], [3.71, 2.98, 9.02], [4.62, 0.6, 8.73], [0.63, 5.43, 9.07], [-0.19, 2.08, 9.53], [0.8, 3.57, 9.42], [1.56, 1.28, 9.88], [-0.86, 5.52, 10.45], [1.69, 5.6, 10.8], [3.17, 6.54, 10.86], [2.56, 3.34, 10.91], [4.52, 1.82, 11.17], [2.19, 0.34, 12.51], [0.14, 5.71, 12.7], [-0.39, 2.42, 12.71], [1.08, 3.38, 12.73], [3.76, 3.58, 13.13], [5.2, 1.02, 13.75], [2.03, 5.36, 13.94], [2.18, 3.58, 14.3], [1.48, 0.22, 14.3], [2.32, 1.8, 14.65], [-0.85, 6.14, 14.84], [0.6, 3.58, 15.46], [3.27, 3.78, 15.86], [-0.67, 4.74, 15.88], [4.21, 1.45, 15.89], [0.76, 0.1, 16.08], [-0.21, 5.27, 17.48], [1.76, 3.92, 17.67], [1.23, 0.63, 17.68], [2.7, 1.59, 17.7], [-0.04, 1.79, 18.1], [2.81, 5.95, 18.72], [3.65, 3.57, 18.92], [3.79, 1.79, 19.27], [-0.92, 5.15, 19.27], [3.94, 0.01, 19.62], [0.77, 4.35, 19.81], [2.21, 1.79, 20.44], [4.88, 1.99, 20.83], [0.94, 2.95, 20.85], [1.82, 6.38, 20.86], [3.78, 5.04, 21.11], [1.46, 3.51, 22.44], [3.42, 2.13, 22.62], [4.22, 5.56, 22.72], [0.29, 6.51, 22.79], [2.88, 6.57, 23.26], [4.47, 4.1, 23.71], [-0.17, 1.79, 24.15], [2.66, 13.36, 24.25], [0.81, 3.3, 24.12], [1.38, 4.82, 24.91], [2.35, 2.43, 24.69], [1.28, 13.42, 25.45], [1.73, 0.5, 26.77], [3.02, 1.43, 26.01], [3.54, 4.72, 25.78], [3.96, 2.69, 26.8], [-1.08, 9.71, 6.54], [-1.35, 7.78, 7.68], [-0.61, 10.89, 7.68], [0.8, 12.01, 7.67], [-1.76, 12.16, 8.17], [-0.31, 9.7, 9.02], [0.6, 7.32, 8.73], [2.03, 12.14, 9.07], [1.21, 8.79, 9.53], [2.2, 10.28, 9.42], [2.96, 8.0, 9.88], [0.54, 12.23, 10.45], [-2.33, 12.31, 10.8], [-0.84, 13.25, 10.86], [-1.46, 10.05, 10.91], [0.51, 8.53, 11.17], [3.59, 7.06, 12.51], [1.54, 12.42, 12.7], [1.01, 9.13, 12.71], [2.48, 10.09, 12.73], [-0.26, 10.29, 13.13], [1.19, 7.74, 13.75], [-1.98, 12.07, 13.94], [-1.84, 10.29, 14.3], [2.87, 6.94, 14.3], [3.72, 8.51, 14.65], [0.55, 12.85, 14.84], [1.99, 10.29, 15.46], [-0.75, 10.5, 15.86], [0.72, 11.45, 15.88], [0.2, 8.17, 15.89], [2.16, 6.81, 16.08], [1.19, 11.98, 17.48], [3.16, 10.63, 17.67], [2.63, 7.34, 17.68], [-1.31, 8.3, 17.7], [1.36, 8.5, 18.1], [-1.21, 12.66, 18.72], [-0.36, 10.28, 18.92], [-0.22, 8.5, 19.27], [0.48, 11.86, 19.27], [-0.08, 6.72, 19.62], [2.17, 11.06, 19.81], [3.61, 8.5, 20.44], [0.87, 8.71, 20.83], [2.34, 9.66, 20.85], [-2.2, 13.09, 20.86], [-0.25, 11.7, 21.16], [2.77, 10.31, 22.42], [-0.6, 8.81, 22.6], [0.15, 12.24, 22.76], [1.63, 13.22, 22.72], [-1.14, 13.36, 23.23], [0.43, 10.92, 23.91], [1.13, 8.55, 24.16], [1.29, 6.69, 24.47], [2.14, 10.06, 24.09], [2.93, 11.59, 24.82], [-1.77, 9.12, 24.54], [-0.36, 6.65, 25.42], [2.42, 6.91, 26.04], [-1.51, 7.93, 25.81], [-0.62, 11.38, 26.14], [-0.92, 9.1, 26.95], [-2.3, 12.73, 41.46], [0.34, 1.99, 41.45], [4.39, 0.65, 39.18], [1.75, 11.39, 38.58], [0.33, 1.99, 36.87], [-2.3, 12.73, 36.17], [1.68, 0.64, 33.98], [4.39, 0.64, 33.94], [0.4, 12.75, 31.8], [-2.28, 12.75, 31.25], [4.37, 0.6, 29.45], [1.62, 0.63, 28.8], [3.04, 1.99, 41.46], [3.07, 4.67, 41.45], [1.7, 3.33, 39.18], [1.68, 0.65, 38.58], [3.06, 4.67, 36.87], [3.04, 1.99, 36.17], [4.4, 3.33, 33.98], [1.7, 3.33, 33.94], [0.31, 2.04, 31.77], [2.98, 2.02, 31.03], [1.67, 3.39, 29.17], [4.38, 3.2, 28.75], [0.35, 4.68, 41.46], [0.38, 7.36, 41.45], [-0.99, 6.02, 39.18], [4.4, 3.33, 38.58], [0.37, 7.36, 36.87], [0.35, 4.67, 36.17], [1.72, 6.01, 33.98], [-0.98, 6.01, 33.94], [3.04, 4.67, 31.73], [0.32, 4.7, 30.85], [-1.02, 5.97, 29.01], [1.69, 6.12, 28.68], [3.07, 7.36, 41.46], [3.1, 10.04, 41.45], [1.73, 8.7, 39.18], [1.72, 6.02, 38.58], [3.1, 10.04, 36.87], [3.08, 7.36, 36.17], [-0.97, 8.7, 33.98], [1.74, 8.7, 33.94], [0.39, 7.31, 31.77], [3.12, 7.28, 30.98], [1.74, 8.71, 29.42], [-0.94, 8.76, 28.92], [0.39, 10.05, 41.46], [0.42, 12.73, 41.45], [-0.95, 11.39, 39.18], [-0.97, 8.7, 38.58], [0.41, 12.73, 36.87], [0.39, 10.04, 36.17], [1.75, 11.38, 33.98], [-0.95, 11.38, 33.94], [3.12, 10.01, 31.8], [0.41, 10.03, 31.24], [-0.9, 11.42, 29.38], [1.81, 11.38, 29.19]], "relaxed_positions_A": [[2.94, 3.0, 6.54], [2.66, 1.07, 7.68], [3.4, 4.18, 7.68], [-0.59, 5.29, 7.67], [2.25, 5.44, 8.17], [3.71, 2.98, 9.02], [4.62, 0.6, 8.73], [0.63, 5.43, 9.07], [-0.19, 2.08, 9.53], [0.8, 3.57, 9.42], [1.56, 1.28, 9.88], [-0.86, 5.52, 10.45], [1.69, 5.6, 10.8], [3.17, 6.54, 10.86], [2.56, 3.34, 10.91], [4.52, 1.82, 11.17], [2.19, 0.34, 12.51], [0.14, 5.71, 12.7], [-0.39, 2.42, 12.71], [1.08, 3.38, 12.73], [3.76, 3.58, 13.13], [5.2, 1.02, 13.75], [2.03, 5.36, 13.94], [2.18, 3.58, 14.3], [1.48, 0.22, 14.3], [2.32, 1.8, 14.65], [-0.85, 6.14, 14.84], [0.6, 3.58, 15.46], [3.27, 3.78, 15.86], [-0.67, 4.74, 15.88], [4.21, 1.45, 15.89], [0.76, 0.1, 16.08], [-0.21, 5.27, 17.48], [1.76, 3.92, 17.67], [1.23, 0.63, 17.68], [2.7, 1.59, 17.7], [-0.04, 1.79, 18.1], [2.81, 5.95, 18.72], [3.65, 3.57, 18.92], [3.79, 1.79, 19.27], [-0.92, 5.15, 19.27], [3.94, 0.01, 19.62], [0.77, 4.35, 19.81], [2.21, 1.79, 20.44], [4.88, 1.99, 20.83], [0.94, 2.95, 20.85], [1.82, 6.38, 20.86], [3.75, 5.09, 21.04], [1.49, 3.52, 22.41], [3.38, 1.93, 22.66], [4.17, 5.53, 22.68], [0.23, 6.49, 22.72], [2.79, 6.51, 23.2], [4.44, 4.06, 23.59], [-0.16, 1.78, 24.11], [2.82, 13.34, 24.4], [0.78, 3.27, 24.05], [1.28, 4.8, 24.86], [2.35, 2.54, 24.67], [1.09, 13.42, 25.23], [1.62, 0.71, 26.71], [2.99, 1.42, 25.92], [3.45, 4.6, 25.65], [4.03, 2.64, 26.67], [-1.08, 9.71, 6.54], [-1.35, 7.78, 7.68], [-0.61, 10.89, 7.68], [0.8, 12.01, 7.67], [-1.76, 12.16, 8.17], [-0.31, 9.7, 9.02], [0.6, 7.32, 8.73], [2.03, 12.14, 9.07], [1.21, 8.79, 9.53], [2.2, 10.28, 9.42], [2.96, 8.0, 9.88], [0.54, 12.23, 10.45], [-2.33, 12.31, 10.8], [-0.84, 13.25, 10.86], [-1.46, 10.05, 10.91], [0.51, 8.53, 11.17], [3.59, 7.06, 12.51], [1.54, 12.42, 12.7], [1.01, 9.13, 12.71], [2.48, 10.09, 12.73], [-0.26, 10.29, 13.13], [1.19, 7.74, 13.75], [-1.98, 12.07, 13.94], [-1.84, 10.29, 14.3], [2.87, 6.94, 14.3], [3.72, 8.51, 14.65], [0.55, 12.85, 14.84], [1.99, 10.29, 15.46], [-0.75, 10.5, 15.86], [0.72, 11.45, 15.88], [0.2, 8.17, 15.89], [2.16, 6.81, 16.08], [1.19, 11.98, 17.48], [3.16, 10.63, 17.67], [2.63, 7.34, 17.68], [-1.31, 8.3, 17.7], [1.36, 8.5, 18.1], [-1.21, 12.66, 18.72], [-0.36, 10.28, 18.92], [-0.22, 8.5, 19.27], [0.48, 11.86, 19.27], [-0.08, 6.72, 19.62], [2.17, 11.06, 19.81], [3.61, 8.5, 20.44], [0.87, 8.71, 20.83], [2.34, 9.66, 20.85], [-2.2, 13.09, 20.86], [-0.19, 11.64, 21.05], [2.66, 10.18, 22.52], [-0.66, 8.91, 22.6], [0.3, 12.31, 22.61], [1.86, 13.1, 22.68], [-0.85, 13.59, 22.81], [0.33, 10.89, 23.71], [0.96, 8.43, 24.17], [1.17, 6.61, 24.41], [1.9, 9.93, 24.32], [1.79, 10.65, 25.99], [-1.87, 9.14, 24.55], [-0.51, 6.54, 25.28], [2.33, 6.84, 25.99], [-1.6, 7.84, 25.75], [-0.62, 11.22, 25.86], [-0.83, 8.94, 26.85], [-2.3, 12.63, 41.22], [0.35, 1.89, 41.21], [4.39, 0.55, 38.94], [1.76, 11.29, 38.33], [0.34, 1.89, 36.63], [-2.29, 12.63, 35.92], [1.68, 0.54, 33.73], [4.4, 0.54, 33.69], [0.39, 12.62, 31.52], [-2.31, 12.59, 30.86], [4.33, 0.4, 29.15], [1.59, 0.58, 28.65], [3.04, 1.89, 41.22], [3.07, 4.57, 41.21], [1.7, 3.23, 38.94], [1.69, 0.55, 38.33], [3.06, 4.57, 36.63], [3.05, 1.89, 35.92], [4.41, 3.23, 33.73], [1.71, 3.23, 33.69], [0.32, 1.89, 31.51], [3.02, 1.89, 30.84], [1.7, 3.32, 29.07], [4.41, 3.09, 28.59], [0.36, 4.58, 41.22], [0.38, 7.26, 41.21], [-0.98, 5.92, 38.94], [4.41, 3.23, 38.33], [0.38, 7.26, 36.63], [0.36, 4.57, 35.92], [1.72, 5.91, 33.73], [-0.98, 5.92, 33.69], [3.07, 4.57, 31.48], [0.35, 4.61, 30.76], [-1.01, 5.86, 28.93], [1.7, 6.05, 28.44], [3.08, 7.26, 41.22], [3.11, 9.94, 41.21], [1.74, 8.6, 38.94], [1.72, 5.92, 38.33], [3.1, 9.94, 36.63], [3.08, 7.26, 35.92], [-0.97, 8.6, 33.73], [1.75, 8.6, 33.69], [0.4, 7.25, 31.51], [3.11, 7.21, 30.85], [1.79, 8.62, 29.21], [-0.91, 8.61, 28.77], [0.39, 9.95, 41.22], [0.42, 12.63, 41.21], [-0.95, 11.29, 38.94], [-0.97, 8.6, 38.33], [0.41, 12.63, 36.63], [0.39, 9.95, 35.92], [1.76, 11.29, 33.73], [-0.94, 11.29, 33.69], [3.14, 9.95, 31.51], [0.44, 9.99, 30.87], [-0.89, 11.32, 29.06], [1.86, 11.13, 28.16]], "largest_force_eV_per_A": 0.028}, "notes_on_the_results": {"warnings": ["CaGe₂O₅'s bare levels, and so the dipole, are those of its partly filled plane, and may be far from a real surface's. So may the line-up, where the crystals hardly bond.", "The Fermi level has reached r²SCAN's own conduction band, whose carriers hold it back, so the barriers are less sure. The edges are read just behind the relaxed atoms.", "The joined cell has rearranged, moving an atom of O in CaGe₂O₅ by 2.1 Å, and another search could end elsewhere.", "The crystals have begun to react or mix, and the values include that. These atoms have lost at least half of their shortest bonds to their own crystal, and are bonded to the other: 2 O of CaGe₂O₅ (from Ge to Sc)."]}, "run_times": ["structure search with the learned potential PET-MAD and D3 (188 atoms): 599 s on 16 vCPUs (AMD EPYC).", "r²SCAN+rVV10 potentials and edges of a bulk crystal in our DFT code (16 atoms): 7 s on 16 vCPUs (AMD EPYC).", "HSE06 band edges of a bulk crystal in our DFT code (16 atoms): 16 s on 16 vCPUs (AMD EPYC).", "r²SCAN+rVV10 relaxation of a slab in our DFT code, 5 runs (60 to 188 atoms): 146 to 1,305 s each on 16 vCPUs (Intel Xeon).", "r²SCAN+rVV10 single point of a slab in our DFT code, 2 runs (188 atoms): 346 to 351 s each on 60 vCPUs (AMD EPYC, Intel Xeon).", "r²SCAN+rVV10 single point of a slab in our DFT code, 3 runs (60 to 128 atoms): 118 to 348 s each on 16 vCPUs (Intel Xeon)."]}